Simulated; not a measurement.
{"formula": "SrY2RhO6", "space_group": "P2_1/c", "property": "altermagnetism and spin splitting", "method": {"name": "r²SCAN", "program": "dft", "known_error": "Its classing of a given order agreed with a second analysis for all 137 antiferromagnets in our tests, so it is as sure as the calculated order and structure."}, "notes": ["The remaining notes are on the crystal's structure and ground state.", "r²SCAN can choose the wrong magnetic order, or give one to a crystal that really has none."], "caution": "The crystal's structure or ground state is in some doubt; see the notes after the results.", "values": {"is_altermagnet": false, "largest_spin_moment_within_a_sphere_μB": 0.55, "best_other_order_less_best_altermagnet_meV_per_magnetic_atom": -5.0}, "structure": {"cell": {"a": 5.482, "b": 5.976, "c": 9.948, "beta": 123.19}, "sites": [["Y", "4e", 0.2126, 0.0372, 0.7198], ["Sr", "2a", 0, 0, 0], ["Rh", "2d", 0.5, 0, 0.5], ["O", "4e", 0.1644, 0.1539, 0.4762], ["O", "4e", 0.2247, 0.7378, 0.3828], ["O", "4e", 0.4273, 0.124, 0.2866]], "relaxed_in": "r²SCAN", "starting_structure": "a guess, made by putting other elements into a known structure and scaling its cell"}, "ground_state": {"method": "r²SCAN", "program": "dft", "energy_above_hull_meV_per_atom": 139, "magnetic_order": "antiferromagnetic"}, "notes_on_the_results": {"notes": ["In the calculated order, spins are opposed in all of the Rh–Rh pairs at 5.48 Å and in all at 5.80 Å. The real crystal's pattern can be another.", "It isn't an altermagnet, since a translation takes one spin's atoms to the other's, which makes the two spins' bands the same at every k-point. Of the orders that were searched, the best altermagnet lies 5 meV per Rh higher. That compares the best order of each sort on the structure and k-points of the search's rougher runs, and so leaves out what each gains by relaxing.", "The remaining notes are on the crystal's structure and ground state.", "The crystal's relaxation moved far from the starting structure.", "Without a U, the gap in r²SCAN of a compound with moments on an open d shell can be several times too narrow.", "The ground state leaves out spin–orbit coupling, which is strong on Rh, and can change or remove the moments, and with them the order and any gap."]}}